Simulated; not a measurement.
{"formula": "CaHf8S16", "space_group": "P-3m1", "property": "Bader charges", "method": {"name": "r²SCAN+rVV10, with Bader's analysis of the density", "program": "our DFT code", "known_error": "In our tests on over 100 crystals, our DFT code's and VASP's mean charges of an element differed by 0.01 e in the median, and by about 0.3 e at most, in perchlorates, where our DFT code's match a calculation with all the electrons."}, "notes": ["Sites are numbered by element in the order of the structure's list, and are given only where an element's atoms differ by 0.05 e or more.", "A Bader charge is not an oxidation state: in a salt it's usually smaller, and in an alloy it also counts how the atoms share the space.", "Our own script averages the atoms' charges, and gives any maximum of the density on a bond between two like atoms of a non-metal or metalloid to those atoms.", "Electrons between the atoms, as in an electride, count as an atom's unless the density has a maximum there.", "The values leave out spin–orbit coupling."], "values": {"mean_charges_e": {"Ca": 1.54, "Hf": 2.17, "S": -1.18}, "charges_of_unlike_sites_e": {"S1": -1.17, "S2": -1.14, "S3": -1.25, "S4": -1.13}, "mean_basin_volumes_Å3": {"Ca": 13.8, "Hf": 12.2, "S": 28.6}}, "structure": {"cell": {"a": 7.214, "c": 12.666}, "sites": [["Ca", "1a", 0, 0, 0], ["Hf", "2c", 0, 0, 0.2773], ["Hf", "6i", 0.4981, 0.5019, 0.2664], ["S", "2d", "1/3", "2/3", 0.1485], ["S", "2d", "1/3", "2/3", 0.6222], ["S", "6i", 0.1649, 0.8351, 0.8496], ["S", "6i", 0.1688, 0.8312, 0.3834]], "relaxed_in": "r²SCAN+rVV10", "starting_structure": "a guess, made by putting other elements into another crystal's structure, and relaxing or resizing it with learned potentials"}, "ground_state": {"method": "r²SCAN+rVV10", "program": "our DFT code", "energy_above_hull_meV_per_atom": 7, "magnetic_order": "none"}, "notes_on_the_results": {"notes": ["The remaining notes are on the crystal's structure and ground state.", "The ground state's Fermi level lies about 0.4 eV above a gap of about 1.4 eV, with 2 electrons between them for every 25 atoms."]}, "run_times": {"this_property": ["Our DFT code, r²SCAN+rVV10 single point with Bader charges (25 atoms, 196 k-points): 26 s on 16 vCPUs (AMD EPYC)."]}}